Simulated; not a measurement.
{"formula": "Li4IrO5", "space_group": "P-1", "property": "effective masses", "method": {"name": "r²SCAN without spin–orbit coupling or phonons, as the bare bands' conductivity masses, averaged over each edge's carriers at 300 K", "program": "The DFT code and BoltzTraP2 26.3.1"}, "notes": ["A carrier's mass is the harmonic mean over directions.", "The distance to the next band is the least at one k-point, among the states within 0.1 eV of the edge.", "Spin–orbit coupling on its heavy atoms can change the masses markedly.", "The moments are held in their order, which a real crystal may have lost at 300 K. Another order, even of nearly the same energy, can halve or double a heavy mass.", "The remaining notes are on the crystal's structure and ground state.", "With spin–orbit coupling a gap in r²SCAN is usually too narrow, so it needn't be nearer the real one than the gap without.", "The magnetic orders were compared without spin–orbit coupling, which is strong on Ir, and can change which is lowest.", "r²SCAN can choose the wrong magnetic order, or give one to a crystal that really has none."], "caution": "Some of these results are doubtful; see the notes after them.", "structure": {"cell": {"a": 5.036, "b": 5.068, "c": 7.695, "alpha": 108.48, "beta": 101.61, "gamma": 101.18}, "sites": [["Li", "1a", 0, 0, 0], ["Li", "1f", 0.5, 0, 0.5], ["Li", "2i", 0.0753, 0.1964, 0.6923], ["Li", "2i", 0.1976, 0.3928, 0.3949], ["Li", "2i", 0.28, 0.5994, 0.1016], ["Ir", "2i", 0.3928, 0.788, 0.7869], ["O", "2i", 0.0694, 0.6062, 0.8451], ["O", "2i", 0.1644, 0.8093, 0.5678], ["O", "2i", 0.2741, 0.011, 0.2515], ["O", "2i", 0.3689, 0.1759, 0.9573], ["O", "2i", 0.4478, 0.428, 0.6633]], "relaxed_in": "r²SCAN", "starting_structure": "a guess, made by putting other elements into another crystal's structure, and relaxing or resizing it with learned potentials"}, "values": {"electron_mass_mₑ": 14, "electron_masses_by_direction_mₑ": {"at 5° from b": 8.5, "at 10° from the normal to the ab plane": 14, "at 11° from a": 33}, "electron_density_of_states_mass_mₑ": 13, "effective_density_of_conduction_states_at_300_K_per_cm3": 1.2e+21, "distance_to_the_next_conduction_band_of_its_spin_eV": 0.0, "hole_mass_mₑ": 11, "hole_masses_by_direction_mₑ": {"at 13° from the normal to the ac plane": 7.0, "at 7° from c": 15, "at 6° from the normal to the bc plane": 16}, "hole_density_of_states_mass_mₑ": 7.7, "effective_density_of_valence_states_at_300_K_per_cm3": 5.3e+20, "distance_to_the_next_valence_band_of_its_spin_eV": 0.0}, "ground_state": {"method": "r²SCAN", "program": "dft", "energy_above_hull_meV_per_atom": 0, "magnetic_order": "antiferromagnetic"}, "notes_on_the_results": {"notes": ["The gap of these bands, 0.91 eV, is well under HSE06's, 2.12, so their edges may be other states than the real ones, or have other shapes.", "The magnetic cell is twice as large as the crystal's primitive cell. That folds the bands, so the next band can be the same one, brought from another wavevector.", "The remaining notes are on the crystal's structure and ground state.", "Without a U, the gap in r²SCAN of a compound with moments on an open d shell can be several times too narrow."], "on_the_method": {"known_error": "We have no test on magnets or on bands as narrow as its electrons' and holes', whose masses depend strongly on the functional, and whose real carriers often hop as small polarons."}}, "run_times": {"this_property": ["r²SCAN single point with band energies, 5 runs (40 atoms, 120 k-points, spin-polarised): from 42 s (bands at 1 k-point) to 1.9 min (bands at 304 k-points) on 16 vCPUs (AMD EPYC), summing to 7.2 min.", "BoltzTraP2, band interpolation and Boltzmann transport (40 atoms, 24 bands, 346 irreducible k-points): 9 s on 4 vCPUs (Intel Xeon).", "Together these used 1.9 vCPU-hours."]}}